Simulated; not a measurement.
{"formula": "Mg6PtAu2", "space_group": "P-62m", "property": "orbital make-up of the electronic states", "method": {"name": "r²SCAN, with Löwdin's projections of the states", "program": "our DFT code", "known_error": "In our tests on 61 crystals, our DFT code and VASP agreed within 0.05 eV on a centre and 1 point on a share nine times in ten, but another choice of orbitals often changes a share by 10 to 60% of itself, and typically moves a centre by 0.1 eV, or by 0.3 for an early metal's d and 0.7 for a metal's p."}, "notes": ["Our DFT code projects the states on free atoms' orbitals, made orthogonal by Löwdin's method, and our own script averages over energy, so counts and shares are approximate.", "A shell's centre is the mean energy of the middle 80% of its filled states, over all its element's atoms, and its marks are the means around their 10% and 90% points. Its count includes its share of the bonds, so a formally empty shell has one too.", "Energies are from the Fermi level, and states are counted down to −12 eV. A shell may have gaps between its marks, so its centre is a mean and needn't be a level. Weight in a distant band can pull a mark far out, and the centre too.", "Densities of states are of both spins, and are converged to about 5%, except beside narrow peaks and in dips. Those at the Fermi level are averaged over about 0.1 eV, so beside a steep edge they take in its tail.", "These states are calculated without spin–orbit coupling, which would split Au 5d and Pt 5d."], "caution": "Some of these results are doubtful; see the notes after them.", "structure": {"cell": {"a": 7.095, "c": 3.943}, "sites": [["Mg", "3f", 0.3995, 0, 0], ["Mg", "3g", 0.7491, 0, 0.5], ["Pt", "1a", 0, 0, 0], ["Au", "2d", "1/3", "2/3", 0.5]], "relaxed_in": "r²SCAN", "starting_structure": "a guess, made by putting other elements into another crystal's structure, and relaxing or resizing it with learned potentials"}, "values": {"filled_shells": {"Pt 5d": {"electrons_per_atom": 9.6, "centre_eV": -3.49, "lower_mark_eV": -4.2, "upper_mark_eV": -2.7}, "Au 5d": {"electrons_per_atom": 9.8, "centre_eV": -5.13, "lower_mark_eV": -5.6, "upper_mark_eV": -4.5}}, "states_at_the_fermi_level_per_eV_per_atom": 0.31, "mean_states_per_eV_per_atom_in_ranges_from_the_fermi_level": {"−1.5 to 0 eV": 0.3, "−0.3 to 0 eV": 0.34, "0 to 0.3 eV": 0.3, "0 to 1.5 eV": 0.31}, "shares_at_the_fermi_level_percent": {"Pt 5d": 4, "Au 5d": 2, "the rest": 93}, "states_at_the_fermi_level_per_eV_per_atom_of_its_element": {"Pt 5d": 0.12, "Au 5d": 0.035}}, "ground_state": {"method": "r²SCAN", "program": "our DFT code", "energy_above_hull_meV_per_atom": 0, "magnetic_order": "none"}, "notes_on_the_results": {"notes": ["Within 1.5 eV of the Fermi level the density of states, per eV and atom and averaged over about 0.1 eV, is highest (0.37) at +0.80 eV. Within 1.5 eV of the Fermi level it is lowest (0.27) at +0.35 eV.", "The rest of the states lies in shells that aren't named, such as most elements' outer s, or in no orbital, as between the atoms. At the Fermi level it is so large that the named shells are a poor description. Most metals' empty p shells aren't projected on, so their neighbours' counts and shares take in part of that weight."]}, "run_times": {"this_property": ["Our DFT code, r²SCAN single point with density of states (9 atoms, 324 k-points, 2,057-point k-mesh for the density of states): 17 s on 16 vCPUs (AMD EPYC)."]}}